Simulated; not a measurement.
{"series": "The cleavage of wurtzite crystals on (1 0 -1 0), with Li between sites, 1 in 4 cells", "what_changes": "the crystal", "about": "These values are gathered from the members' own records, and the series may have further members that aren't given here. A pair of members is compared in the methods that have both. The methods disagree on it if two put it in opposite orders, each by more than any stated margin, and it's otherwise too close to tell if one is within that margin. Signs are counted likewise. A percentage is null where the mean size is within the margin. Agreement between methods doesn't show that they're right.", "quantities": [{"quantity": "the change in the relaxed work of separation, in eV for each guest", "methods_and_checks": ["The work of separation is the energy to part the crystal at a cut, per unit area, and so is the sum of the two new faces' energies. The rigid one moves the two sides apart with no atom relaxed, and the traction is its slope with the opening. The relaxed work's change for each guest is the guest's energy on the new face less that in the crystal, which is the segregation energy in Rice and Wang's theory of embrittlement. A negative one weakens the crystal. The number of guests is fixed, as in a fast fracture, and every cell is neutral. r²SCAN relaxed a member in VASP 6.6.1 (a patched build), and any other functional is a single point on its structures, strained to its own lattice but for HSE06 and r²SCAN+rVV10. Values of this sort haven't been checked against measurements."], "members": [{"member": "AlN", "note": "The clean slab's relaxation reaches its held middle, whose bonds changed by up to 1.4% and whose forces reach 0.5 eV/Å. So a thicker slab may give a lower work.", "r2SCAN": -4.82, "PBEsol": -4.13, "r2SCAN+rVV10": -4.83, "HSE06": -4.68}, {"member": "GaN", "note": "From either of two starts, a single point for PBEsol's value kept under half the moments of the state that it repeats, so it may be another magnetic state's.", "r2SCAN": -2.9, "PBEsol": -2.4, "r2SCAN+rVV10": -2.89, "HSE06": -3.01}], "agreement": {"margin": 0.03, "all methods": {"on_each_member's_sign": {"agree": 2, "disagree": 0}, "on_each_pair's_order": {"agree": 1, "disagree": 0}}, "PBEsol against r2SCAN": {"on_each_member's_sign": {"agree": 2, "disagree": 0}, "on_each_pair's_order": {"agree": 1, "disagree": 0}, "mean_difference": 0.595, "mean_absolute_difference_as_percent_of_the_mean_size": 15.4, "mean_absolute_difference_in_changes_between_members_as_percent_of_their_mean_size": 9.9}, "r2SCAN+rVV10 against r2SCAN": {"on_each_member's_sign": {"agree": 2, "disagree": 0}, "on_each_pair's_order": {"agree": 1, "disagree": 0}, "mean_difference": 0.0, "mean_absolute_difference_as_percent_of_the_mean_size": 0.3, "mean_absolute_difference_in_changes_between_members_as_percent_of_their_mean_size": 1.0}, "HSE06 against r2SCAN": {"on_each_member's_sign": {"agree": 2, "disagree": 0}, "on_each_pair's_order": {"agree": 1, "disagree": 0}, "mean_difference": 0.015, "mean_absolute_difference_as_percent_of_the_mean_size": 3.2, "mean_absolute_difference_in_changes_between_members_as_percent_of_their_mean_size": 13.0}}}, {"quantity": "the change in the peak of the rigid traction, in per cent", "methods_and_checks": ["The work of separation is the energy to part the crystal at a cut, per unit area, and so is the sum of the two new faces' energies. The rigid one moves the two sides apart with no atom relaxed, and the traction is its slope with the opening. The relaxed work's change for each guest is the guest's energy on the new face less that in the crystal, which is the segregation energy in Rice and Wang's theory of embrittlement. A negative one weakens the crystal. The number of guests is fixed, as in a fast fracture, and every cell is neutral. r²SCAN relaxed a member in VASP 6.6.1 (a patched build), and any other functional is a single point on its structures, strained to its own lattice but for HSE06 and r²SCAN+rVV10. Values of this sort haven't been checked against measurements."], "members": [{"member": "AlN", "note": "The clean slab's relaxation reaches its held middle, whose bonds changed by up to 1.4% and whose forces reach 0.5 eV/Å. So a thicker slab may give a lower work.", "r2SCAN": -13.2, "PBEsol": -12.3, "r2SCAN+rVV10": -12.8}, {"member": "GaN", "note": "From either of two starts, a single point for PBEsol's value kept under half the moments of the state that it repeats, so it may be another magnetic state's.", "r2SCAN": -10.3, "PBEsol": -10.0, "r2SCAN+rVV10": -9.9}], "agreement": {"margin": 1.0, "all methods": {"on_each_member's_sign": {"agree": 2, "disagree": 0}, "on_each_pair's_order": {"agree": 1, "disagree": 0}}, "PBEsol against r2SCAN": {"on_each_member's_sign": {"agree": 2, "disagree": 0}, "on_each_pair's_order": {"agree": 1, "disagree": 0}, "mean_difference": 0.6, "mean_absolute_difference_as_percent_of_the_mean_size": 5.1, "mean_absolute_difference_in_changes_between_members_as_percent_of_their_mean_size": 20.7}, "r2SCAN+rVV10 against r2SCAN": {"on_each_member's_sign": {"agree": 2, "disagree": 0}, "on_each_pair's_order": {"agree": 1, "disagree": 0}, "mean_difference": 0.4, "mean_absolute_difference_as_percent_of_the_mean_size": 3.4, "mean_absolute_difference_in_changes_between_members_as_percent_of_their_mean_size": 0.0}}}]}